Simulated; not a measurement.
{"material": "Cm AlGa₃N₄(010) [wurtzite (11-20)] on R-3m B₆O(01-12)", "family": "junctions of semiconductors and insulators", "design": {"substrate": "B6O", "film": "AlGa3N4", "fit": 1}, "method": "One abrupt interface between two stoichiometric slabs in vacuum, at 0 K, with the film strained to the substrate. Indices are on the axes of each space group's standard setting. Each crystal was relaxed beforehand in r²SCAN+rVV10 in VASP. The learned potential PET-MAD ranked its faces and endings, and with D3 chose the arrangement, and but for magnetic metals and some other magnets set the film's thinning and inner displacements and each slab's far face, which DFT holds as they are. r²SCAN+rVV10 in our DFT code (PAW, 480 eV, dipole correction) relaxed up to 6 Å on each side of the interface, and the same atoms of each slab alone, for up to three pairs of endings. The values are those of the pair with the highest work of separation less the cost of its two cuts, which is the potential's less what the bare slabs gain in DFT. Band edges are those of the unstrained bulk crystals in HSE06, plus any spin–orbit shift from r²SCAN in VASP, lined up by the atoms' potentials in each slab's middle, and followed to the interface along any field there.", "check_against_measurements": {"summary": "The valence offsets were compared with published measurements on 103 pairs, whatever face was measured, and the conduction offsets on 40, many of them derived from measured gaps. They were 0.91 and 0.93 eV off (root mean square). Half of the valence offsets were within 0.38 eV, but 19 missed by over 1 eV, and the worst by 3.9 eV. Sorted afterwards, those with a face that is said to be made neutral by a partly filled plane, or with a warning of a field, did no better than predicting no change, and those with a gap of over 6 eV were about 1.2 eV off. The work and the dipole are unchecked. About a fifth of the library was added after this comparison: most of its magnets, ordered alloys and semimetals, every crystal of over 24 atoms, and those with Pr, Nd or a noble gas.", "properties": {"valence offset": {"bar": "missed, with a mean error in a change of 0.92 eV, against a bar of 0.35 and 1.76 for predicting no change", "least_change_taken_as_resolved": "0.95 eV"}, "conduction offset": {"bar": "missed, with a mean error in a change of 0.70 eV, against a bar of 0.35 and 1.42 for predicting no change", "least_change_taken_as_resolved": "0.95 eV"}}}, "known_limit": "Our DFT code often warns that a k-mesh, which is shifted off Γ, lacks the crystal's symmetry. For 107 bulk crystals with that warning, the HSE06 gaps were within 0.1 eV of VASP's. Its effect on the slabs is untested.", "warnings": ["AlGa₃N₄ is a small ordered cell, which stands for a crystal whose mixed atoms are usually disordered. Its gap and band edges may differ from a random one's by a few tenths of an eV.", "Nothing tests how far the two crystals would react in time, or whether this interface could be grown. Other faces, endings or oxygen contents can give very different values."], "substrate": {"formula": "B6O", "space_group": "R-3m", "lattice_lengths_A": [5.373, 5.373, 12.259], "face": "(01-12)", "cells_in_the_ending": 1, "outer_planes_before_relaxing": "B₃, O at 0.6 Å, B₂ at 1.0 Å, B₂ at 1.5 Å", "on_the_relaxed_bare_face": "each element's outermost atom lies at a depth of 0.0 Å for B and 0.5 Å for O", "hse06_gap_eV": 2.8, "r2scan_rvv10_gap_without_spin_orbit_coupling_eV": 2.11, "spin_orbit_coupling_included": false, "bare_ionisation_energy_eV": 6.37, "bare_electron_affinity_eV": 3.56}, "film": {"formula": "AlGa3N4", "space_group": "Cm", "lattice_lengths_A": [11.642, 3.161, 5.475], "face": "(010)", "cells_in_the_ending": 1, "outer_planes_before_relaxing": "AlGa₃N₄, AlGa₃N₄ at 1.6 Å", "on_the_relaxed_bare_face": "each element's outermost atom lies at a depth of 0.0 Å for N, 0.2 Å for Ga and 0.3 Å for Al", "note": "The lattice lengths are the unstrained crystal's, and the bare levels the strained film's.", "hse06_gap_eV": 3.73, "r2scan_rvv10_gap_without_spin_orbit_coupling_eV": 2.87, "spin_orbit_coupling_included": true, "bare_ionisation_energy_eV": 6.65, "bare_electron_affinity_eV": 2.92}, "fit": "1 cell of AlGa₃N₄(010) on 2 of B₆O(01-12), with [001] along [2-1-10], in 55.1 Å² and 236 atoms; the film is strained by −0.1% and −1.9% in the plane and +0.8% along its normal", "values": {"valence_offset_eV": -1.03, "conduction_offset_eV": -0.1, "work_of_separation_J_per_m2": 3.63, "shortest_distance_across_A": 1.52, "interface_dipole_eV": -0.74, "alignment": "between types I and II, as the two conduction edges are nearly level"}, "standard_errors": {}, "definitions": {"valence_offset_eV": "The film's valence edge less the substrate's.", "conduction_offset_eV": "The film's conduction edge less the substrate's.", "work_of_separation_J_per_m2": "The energy to part the interface into two relaxed slabs, with the film still strained.", "shortest_distance_across_A": "The shortest distance between an atom of the substrate and one of the film.", "interface_dipole_eV": "How far joining raises the film's levels against the substrate's, from where a common vacuum level puts them."}, "search": ["the learned potential PET-MAD, with D3's dispersion, relaxed 32 placings, and has a work of separation of 4.11 J/m² for this one", "B₆O ends, before relaxing and in one cell of its face, in B₃, O at 0.6 Å, B₂ at 1.0 Å, B₂ at 1.5 Å", "AlGa₃N₄ ends, before relaxing and in one cell of its face, in AlGa₃N₄, AlGa₃N₄ at 1.6 Å", "AlGa₃N₄'s indices are on its ordered cell's axes, and its (010) is the (11-20) face of its parent wurtzite"], "other_endings": [], "bonding": "shortest distance across 1.52 Å (N–B, the film's atom first); contacts within 1.17 times their covalent radii and 0.7 Å of both atoms' shortest: N–B 7.3 per nm² at 1.52–1.58 Å, Al–O 1.8 per nm² at 1.94 Å, Ga–B 3.6 per nm² at 2.00 Å, Ga–O 1.8 per nm² at 2.06 Å", "structure": {"cell_A": [[0.0, 5.373, 0.0], [-10.261, 0.0, 0.0], [0.0, 0.0, 50.4]], "symbols": "B B B O B B B B B B O B B B B B B O B B B B B B O B B B B B B O B B B B B B O B B B B B B O B B B B B B O B B B B B B O B B B B B B O B B B B B B O B B B B B B O B B B B B B O B B B B B B O B B B B B B O B B B B B B O B B B B B B O B B B B B B O B B B B B B O B B B B B B O B B B Ga Ga Ga Al N N N N Ga Ga Ga Al N N N N Ga Ga Ga Al N N N N Ga Ga Ga Al N N N N Ga Ga Ga Al N N N N Ga Ga Ga Al N N N N Ga Ga Ga Al N N N N Ga Ga Ga Al N N N N Ga Ga Ga Al N N N N Ga Ga Ga Al N N N N Ga Ga Ga Al N N N N Ga Ga Ga Al N N N N", "substrate_atoms": 140, "positions_from_the_learned_potential_A": [[-4.26, 2.69, 6.95], [-2.88, 1.88, 7.21], [-2.88, 3.5, 7.22], [-5.01, 0.0, 7.52], [-4.39, 1.2, 7.88], [-4.39, 4.17, 7.88], [-1.82, 2.69, 8.31], [-0.18, 2.69, 8.35], [-2.81, 4.12, 8.82], [-2.81, 1.25, 8.81], [-2.19, 0.0, 9.27], [-4.35, 3.56, 9.58], [-4.35, 1.81, 9.58], [-2.84, 2.69, 9.83], [-1.47, 0.0, 10.56], [-5.08, 4.48, 10.79], [-5.08, 0.9, 10.79], [-2.13, 2.69, 11.14], [-1.49, 3.96, 11.58], [-1.49, 1.41, 11.58], [-4.15, 0.0, 12.02], [-2.47, 0.0, 12.06], [-5.12, 1.41, 12.49], [-5.12, 3.96, 12.49], [-4.5, 2.69, 12.94], [-1.53, 0.89, 13.28], [-1.53, 4.48, 13.28], [-0.02, 0.0, 13.53], [-3.79, 2.69, 14.25], [-2.27, 1.8, 14.5], [-2.27, 3.58, 14.5], [-4.44, 0.0, 14.84], [-3.81, 1.27, 15.29], [-3.81, 4.1, 15.29], [-1.34, 2.69, 15.73], [-4.78, 2.69, 15.76], [-2.31, 4.1, 16.2], [-2.31, 1.27, 16.2], [-1.69, 0.0, 16.65], [-3.85, 3.58, 16.99], [-3.85, 1.8, 16.99], [-2.33, 2.69, 17.24], [-0.98, 0.0, 17.96], [-4.59, 4.48, 18.21], [-4.59, 0.89, 18.21], [-1.62, 2.69, 18.55], [-1.0, 3.96, 19.0], [-1.0, 1.41, 19.0], [-3.66, 0.0, 19.43], [-1.97, 0.0, 19.47], [-4.63, 1.41, 19.9], [-4.63, 3.96, 19.9], [-4.0, 2.69, 20.34], [-1.04, 0.9, 20.69], [-1.05, 4.49, 20.69], [-4.66, 5.37, 20.93], [-3.29, 2.68, 21.65], [-1.78, 1.81, 21.9], [-1.78, 3.6, 21.91], [-3.96, 5.36, 22.24], [-3.33, 1.24, 22.68], [-3.34, 4.09, 22.7], [-0.85, 2.71, 23.12], [-4.3, 2.66, 23.14], [-1.84, 4.16, 23.64], [-1.79, 1.28, 23.56], [-1.26, 0.05, 24.17], [-3.36, 3.52, 24.32], [-3.33, 1.74, 24.36], [-1.78, 2.76, 24.61], [-9.39, 2.69, 6.95], [-8.01, 1.88, 7.21], [-8.01, 3.5, 7.22], [-10.14, 0.0, 7.52], [-9.52, 1.2, 7.88], [-9.52, 4.17, 7.88], [-6.95, 2.69, 8.31], [-5.31, 2.69, 8.35], [-7.94, 4.12, 8.82], [-7.94, 1.25, 8.81], [-7.32, 0.0, 9.27], [-9.48, 3.56, 9.58], [-9.48, 1.81, 9.58], [-7.97, 2.69, 9.83], [-6.6, 0.0, 10.56], [-10.21, 4.48, 10.79], [-10.21, 0.9, 10.79], [-7.26, 2.69, 11.14], [-6.62, 3.96, 11.58], [-6.62, 1.41, 11.58], [-9.28, 0.0, 12.02], [-7.6, 0.0, 12.06], [-10.25, 1.41, 12.49], [-10.25, 3.96, 12.49], [-9.63, 2.69, 12.94], [-6.66, 0.89, 13.28], [-6.66, 4.48, 13.28], [-5.15, 0.0, 13.53], [-8.92, 2.69, 14.25], [-7.4, 1.8, 14.5], [-7.4, 3.58, 14.5], [-9.57, 0.0, 14.84], [-8.94, 1.27, 15.29], [-8.94, 4.1, 15.29], [-6.47, 2.69, 15.73], [-9.91, 2.69, 15.76], [-7.44, 4.1, 16.2], [-7.44, 1.27, 16.2], [-6.82, 0.0, 16.65], [-8.98, 3.58, 16.99], [-8.98, 1.8, 16.99], [-7.46, 2.69, 17.24], [-6.11, 0.0, 17.96], [-9.72, 4.48, 18.21], [-9.72, 0.89, 18.21], [-6.75, 2.69, 18.55], [-6.13, 3.96, 19.0], [-6.13, 1.41, 19.0], [-8.79, 0.0, 19.43], [-7.1, 0.0, 19.47], [-9.76, 1.41, 19.9], [-9.76, 3.96, 19.9], [-9.13, 2.68, 20.35], [-6.17, 0.9, 20.69], [-6.18, 4.49, 20.69], [-9.79, 5.37, 20.93], [-8.42, 2.68, 21.66], [-6.91, 1.81, 21.91], [-6.91, 3.6, 21.92], [-9.09, 5.36, 22.25], [-8.46, 1.24, 22.69], [-8.47, 4.09, 22.71], [-5.98, 2.71, 23.12], [-9.43, 2.65, 23.15], [-6.97, 4.16, 23.65], [-6.92, 1.28, 23.57], [-6.41, 0.05, 24.22], [-8.49, 3.52, 24.34], [-8.45, 1.74, 24.38], [-6.9, 2.76, 24.61], [-4.42, 5.26, 43.2], [-6.99, 3.81, 43.18], [-9.54, 5.29, 43.19], [-1.83, 3.83, 43.16], [-6.23, 0.12, 43.34], [-8.8, 3.6, 43.45], [-1.08, 0.07, 43.39], [-3.59, 3.63, 43.4], [-9.44, 2.75, 41.85], [-1.73, 0.98, 41.84], [-4.29, 2.76, 41.85], [-6.85, 0.98, 41.82], [-1.12, 2.81, 41.79], [-3.66, 0.96, 41.81], [-6.23, 2.74, 41.8], [-8.74, 0.96, 41.81], [-4.31, 0.08, 40.19], [-6.86, 3.66, 40.19], [-9.42, 0.09, 40.19], [-1.73, 3.66, 40.19], [-6.27, 0.13, 40.21], [-8.8, 3.64, 40.22], [-1.11, 0.06, 40.21], [-3.63, 3.64, 40.22], [-9.44, 2.77, 38.62], [-1.73, 0.97, 38.62], [-4.29, 2.78, 38.62], [-6.85, 0.97, 38.62], [-1.13, 2.81, 38.62], [-3.67, 0.97, 38.62], [-6.24, 2.74, 38.62], [-8.75, 0.97, 38.62], [-4.31, 0.09, 37.02], [-6.86, 3.65, 37.03], [-9.42, 0.1, 37.02], [-1.72, 3.65, 37.02], [-6.26, 0.12, 37.02], [-8.8, 3.65, 37.02], [-1.11, 0.06, 37.03], [-3.62, 3.66, 37.02], [-9.44, 2.77, 35.43], [-1.73, 0.97, 35.43], [-4.29, 2.78, 35.43], [-6.85, 0.97, 35.43], [-1.13, 2.81, 35.43], [-3.67, 0.97, 35.43], [-6.24, 2.74, 35.43], [-8.75, 0.97, 35.43], [-4.31, 0.09, 33.84], [-6.86, 3.65, 33.84], [-9.42, 0.1, 33.84], [-1.72, 3.65, 33.84], [-6.26, 0.12, 33.84], [-8.8, 3.65, 33.84], [-1.11, 0.06, 33.84], [-3.62, 3.66, 33.84], [-9.44, 2.77, 32.24], [-1.73, 0.97, 32.25], [-4.29, 2.78, 32.24], [-6.85, 0.97, 32.24], [-1.13, 2.81, 32.25], [-3.67, 0.97, 32.24], [-6.24, 2.74, 32.25], [-8.75, 0.97, 32.24], [-4.31, 0.1, 30.64], [-6.86, 3.65, 30.67], [-9.41, 0.11, 30.65], [-1.73, 3.65, 30.68], [-6.26, 0.12, 30.65], [-8.8, 3.67, 30.67], [-1.1, 0.05, 30.65], [-3.62, 3.68, 30.67], [-9.46, 2.8, 29.11], [-1.74, 0.95, 29.09], [-4.3, 2.81, 29.11], [-6.86, 0.96, 29.07], [-1.14, 2.78, 29.09], [-3.67, 1.0, 29.01], [-6.24, 2.72, 29.08], [-8.75, 1.0, 29.02], [-4.32, 0.17, 27.39], [-6.9, 3.6, 27.52], [-9.4, 0.18, 27.4], [-1.76, 3.6, 27.53], [-6.26, 0.06, 27.48], [-8.81, 3.74, 27.58], [-1.07, 5.34, 27.51], [-3.63, 3.75, 27.57], [-9.5, 3.0, 25.98], [-1.75, 0.83, 26.02], [-4.35, 3.01, 25.98], [-6.86, 0.85, 25.94], [-1.16, 2.68, 25.99], [-3.64, 1.11, 25.77], [-6.25, 2.63, 25.96], [-8.72, 1.12, 25.8]], "relaxed_positions_A": [[-4.26, 2.69, 6.95], [-2.88, 1.88, 7.21], [-2.88, 3.5, 7.22], [-5.01, 0.0, 7.52], [-4.39, 1.2, 7.88], [-4.39, 4.17, 7.88], [-1.82, 2.69, 8.31], [-0.18, 2.69, 8.35], [-2.81, 4.12, 8.82], [-2.81, 1.25, 8.81], [-2.19, 0.0, 9.27], [-4.35, 3.56, 9.58], [-4.35, 1.81, 9.58], [-2.84, 2.69, 9.83], [-1.47, 0.0, 10.56], [-5.08, 4.48, 10.79], [-5.08, 0.9, 10.79], [-2.13, 2.69, 11.14], [-1.49, 3.96, 11.58], [-1.49, 1.41, 11.58], [-4.15, 0.0, 12.02], [-2.47, 0.0, 12.06], [-5.12, 1.41, 12.49], [-5.12, 3.96, 12.49], [-4.5, 2.69, 12.94], [-1.53, 0.89, 13.28], [-1.53, 4.48, 13.28], [-0.02, 0.0, 13.53], [-3.79, 2.69, 14.25], [-2.27, 1.8, 14.5], [-2.27, 3.58, 14.5], [-4.44, 0.0, 14.84], [-3.81, 1.27, 15.29], [-3.81, 4.1, 15.29], [-1.34, 2.69, 15.73], [-4.78, 2.69, 15.76], [-2.31, 4.1, 16.2], [-2.31, 1.27, 16.2], [-1.69, 0.0, 16.65], [-3.85, 3.58, 16.99], [-3.85, 1.8, 16.99], [-2.33, 2.69, 17.24], [-0.98, 0.0, 17.96], [-4.59, 4.48, 18.21], [-4.59, 0.89, 18.21], [-1.62, 2.69, 18.55], [-1.0, 3.96, 19.0], [-1.0, 1.41, 19.0], [-3.66, 0.0, 19.43], [-1.97, 0.0, 19.47], [-4.63, 1.41, 19.9], [-4.63, 3.96, 19.9], [-4.0, 2.69, 20.35], [-1.03, 0.9, 20.69], [-1.04, 4.49, 20.7], [-4.65, 5.37, 20.94], [-3.29, 2.68, 21.67], [-1.77, 1.8, 21.91], [-1.77, 3.6, 21.93], [-3.95, 5.36, 22.25], [-3.31, 1.24, 22.69], [-3.33, 4.09, 22.72], [-0.84, 2.7, 23.15], [-4.28, 2.65, 23.15], [-1.82, 4.16, 23.66], [-1.79, 1.27, 23.58], [-1.26, 0.05, 24.2], [-3.34, 3.53, 24.35], [-3.31, 1.75, 24.39], [-1.78, 2.75, 24.63], [-9.39, 2.69, 6.95], [-8.01, 1.88, 7.21], [-8.01, 3.5, 7.22], [-10.14, 0.0, 7.52], [-9.52, 1.2, 7.88], [-9.52, 4.17, 7.88], [-6.95, 2.69, 8.31], [-5.31, 2.69, 8.35], [-7.94, 4.12, 8.82], [-7.94, 1.25, 8.81], [-7.32, 0.0, 9.27], [-9.48, 3.56, 9.58], [-9.48, 1.81, 9.58], [-7.97, 2.69, 9.83], [-6.6, 0.0, 10.56], [-10.21, 4.48, 10.79], [-10.21, 0.9, 10.79], [-7.26, 2.69, 11.14], [-6.62, 3.96, 11.58], [-6.62, 1.41, 11.58], [-9.28, 0.0, 12.02], [-7.6, 0.0, 12.06], [-10.25, 1.41, 12.49], [-10.25, 3.96, 12.49], [-9.63, 2.69, 12.94], [-6.66, 0.89, 13.28], [-6.66, 4.48, 13.28], [-5.15, 0.0, 13.53], [-8.92, 2.69, 14.25], [-7.4, 1.8, 14.5], [-7.4, 3.58, 14.5], [-9.57, 0.0, 14.84], [-8.94, 1.27, 15.29], [-8.94, 4.1, 15.29], [-6.47, 2.69, 15.73], [-9.91, 2.69, 15.76], [-7.44, 4.1, 16.2], [-7.44, 1.27, 16.2], [-6.82, 0.0, 16.65], [-8.98, 3.58, 16.99], [-8.98, 1.8, 16.99], [-7.46, 2.69, 17.24], [-6.11, 0.0, 17.96], [-9.72, 4.48, 18.21], [-9.72, 0.89, 18.21], [-6.75, 2.69, 18.55], [-6.13, 3.96, 19.0], [-6.13, 1.41, 19.0], [-8.79, 0.0, 19.43], [-7.1, 0.0, 19.47], [-9.76, 1.41, 19.9], [-9.76, 3.96, 19.9], [-9.13, 2.69, 20.36], [-6.17, 0.9, 20.69], [-6.17, 4.49, 20.7], [-9.78, 5.37, 20.94], [-8.42, 2.68, 21.67], [-6.9, 1.8, 21.92], [-6.9, 3.6, 21.94], [-9.08, 5.35, 22.25], [-8.45, 1.24, 22.7], [-8.46, 4.09, 22.73], [-5.96, 2.7, 23.14], [-9.41, 2.64, 23.16], [-6.95, 4.15, 23.67], [-6.92, 1.27, 23.59], [-6.41, 0.05, 24.26], [-8.47, 3.52, 24.36], [-8.44, 1.74, 24.41], [-6.9, 2.74, 24.63], [-4.43, 5.25, 43.24], [-7.01, 3.8, 43.23], [-9.55, 5.27, 43.24], [-1.85, 3.81, 43.21], [-6.24, 0.1, 43.38], [-8.81, 3.59, 43.49], [-1.1, 0.06, 43.44], [-3.6, 3.62, 43.45], [-9.45, 2.73, 41.9], [-1.74, 0.97, 41.88], [-4.3, 2.74, 41.89], [-6.86, 0.97, 41.86], [-1.14, 2.79, 41.83], [-3.68, 0.94, 41.85], [-6.25, 2.72, 41.84], [-8.76, 0.94, 41.86], [-4.32, 0.06, 40.24], [-6.88, 3.64, 40.23], [-9.44, 0.07, 40.23], [-1.74, 3.64, 40.23], [-6.28, 0.12, 40.25], [-8.82, 3.62, 40.27], [-1.12, 0.05, 40.26], [-3.64, 3.63, 40.26], [-9.45, 2.76, 38.66], [-1.74, 0.95, 38.66], [-4.31, 2.77, 38.66], [-6.87, 0.95, 38.66], [-1.14, 2.79, 38.66], [-3.68, 0.95, 38.66], [-6.25, 2.73, 38.66], [-8.76, 0.96, 38.66], [-4.32, 0.07, 37.07], [-6.88, 3.64, 37.07], [-9.44, 0.08, 37.07], [-1.74, 3.64, 37.07], [-6.27, 0.11, 37.07], [-8.81, 3.64, 37.07], [-1.12, 0.04, 37.07], [-3.63, 3.64, 37.07], [-9.45, 2.76, 35.48], [-1.74, 0.95, 35.48], [-4.31, 2.77, 35.48], [-6.87, 0.95, 35.48], [-1.14, 2.79, 35.48], [-3.68, 0.95, 35.48], [-6.25, 2.73, 35.48], [-8.76, 0.96, 35.48], [-4.32, 0.07, 33.88], [-6.88, 3.64, 33.88], [-9.44, 0.08, 33.88], [-1.74, 3.64, 33.88], [-6.27, 0.11, 33.88], [-8.81, 3.64, 33.88], [-1.12, 0.04, 33.88], [-3.63, 3.64, 33.88], [-9.45, 2.76, 32.29], [-1.74, 0.95, 32.29], [-4.31, 2.77, 32.29], [-6.87, 0.95, 32.29], [-1.14, 2.79, 32.29], [-3.68, 0.95, 32.29], [-6.25, 2.73, 32.29], [-8.76, 0.96, 32.29], [-4.32, 0.09, 30.67], [-6.88, 3.63, 30.7], [-9.42, 0.1, 30.67], [-1.74, 3.64, 30.71], [-6.28, 0.11, 30.69], [-8.81, 3.65, 30.73], [-1.11, 0.03, 30.7], [-3.63, 3.66, 30.73], [-9.46, 2.79, 29.15], [-1.75, 0.93, 29.12], [-4.31, 2.8, 29.14], [-6.86, 0.94, 29.1], [-1.15, 2.76, 29.14], [-3.68, 0.99, 29.06], [-6.24, 2.71, 29.12], [-8.76, 0.99, 29.07], [-4.31, 0.17, 27.4], [-6.91, 3.58, 27.54], [-9.39, 0.18, 27.41], [-1.77, 3.58, 27.56], [-6.25, 0.04, 27.52], [-8.81, 3.73, 27.64], [-1.06, 5.32, 27.56], [-3.64, 3.75, 27.63], [-9.51, 3.04, 26.01], [-1.74, 0.8, 26.06], [-4.36, 3.05, 26.0], [-6.85, 0.83, 25.98], [-1.15, 2.65, 26.03], [-3.62, 1.13, 25.81], [-6.24, 2.61, 26.0], [-8.7, 1.13, 25.84]], "largest_force_eV_per_A": 0.027}, "run_times": ["structure search with the learned potential PET-MAD and D3 (236 atoms): 527 s on 16 vCPUs (Intel Xeon).", "r²SCAN+rVV10 potentials and edges of a bulk crystal in our DFT code, 2 runs (8 to 14 atoms): 4 to 8 s each on 16 vCPUs (AMD EPYC, Intel Xeon).", "HSE06 band edges of a bulk crystal in our DFT code, 2 runs (8 to 14 atoms): 8 to 14 s each on 16 vCPUs (Intel Xeon).", "r²SCAN+rVV10 relaxation of a slab in our DFT code, 3 runs (96 to 236 atoms): 77 to 432 s each on 16 vCPUs (AMD EPYC, Intel Xeon).", "r²SCAN+rVV10 single point of a slab in our DFT code, 3 runs (96 to 236 atoms): 35 to 107 s each on 16 vCPUs (AMD EPYC)."]}